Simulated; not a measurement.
{"property": "how strain changes a point defect's energies", "host": "monoclinic HfO2", "formula": "HfO2", "defect": "In on a site of Hf paired with S on a site of O", "symbol": "In_Hf–S_O", "method": "Plane-wave PAW DFT, in a supercell of 144 sites with one k-point away from Γ, Gaussian smearing of 0.01 eV and no symmetry, at 0 K and without vibrations, dispersion or spin–orbit coupling. Each charge starts from its own lowest site, structure and spin, which a search of many sites, rebonded shapes and random moves had found in r²SCAN and HSE06, without strain and with an older build. HSE06 relaxed the atoms to 0.005 eV/Å without strain, and to 0.01 at each strain of the series. DD-r²SCAN and r²SCAN each moved the atoms again, without strain. Each method has its own lattice and elastic constants, and its cutoff's middle is 510 eV in HSE06, 570 eV in DD-r²SCAN and 570 eV in r²SCAN. DD-r²SCAN is a dielectric-dependent global hybrid on r²SCAN, whose 22.0% of exact exchange is the inverse of r²SCAN's optical permittivity. Each relaxed cell was searched for lower electronic states. A strained one starts from the unstrained structure and magnetic order, so another form may come lower under strain. Dipoles come from the stress less the perfect supercell's, averaged over the defect's own symmetry. Charged formation energies have Kumagai and Oba's correction, with r²SCAN's static permittivity and its slope in the strain. Their dipoles take the band edge's own slope, in place of the program's estimated offset.", "known_error": "Against measurements, and as a share of their mean size, HSE06 missed the volumes of 12 dopants in Si, Ge, GaAs and diamond by 20% on average, the pressure shifts of 16 levels in Si, Ge, GaAs and InP by 19%, and the traceless dipoles of 6 defects in Si and diamond by 26%, with every clear sign right. Most of those levels' shifts are largely the band's own. No other host was checked, and so no oxide or nitride.", "definitions": "Strain and stress are positive in tension. The conventional cell's a lies along x and its b in the plane of x and y, and tensors are listed as xx, yy, zz, yz, xz and xy. The elastic dipole is minus the formation energy's slope in the strain, with the atoms' chemical potentials fixed. The relaxation volume is that energy's slope in the pressure, where 1 Å³ is 6.24 meV/GPa. It's the crystal's change of volume at a fixed number of sites. An atom's listed neighbours are only its nearest, and may leave out bonds that are over about a tenth longer. A charged defect's values depend on where its electrons go, and have the Fermi level tied to the valence band's top unless they name the conduction band. Where a strain splits either edge, dipoles and slopes take its mean, while the series takes the highest valence state and the lowest conduction one. Under biaxial strain the crystal is a film on the named plane with a free face, and under uniaxial stress a bar along the named direction with free sides, both by linear elasticity. The values hold only for the printed form and its copies under the host's symmetry. Any form on an unlike site or along an unlike bond wasn't strained, though it can lie close in energy and have slopes of the other sign.", "notes": ["By the search it can also take the charge +5 and +7, at which it wasn't strained."], "host_crystal": {"space_group": "P2_1/c", "a_b_c_Å": {"HSE06": [5.127, 5.174, 5.302], "DD-r²SCAN": [5.102, 5.164, 5.274], "r²SCAN": [5.113, 5.182, 5.295]}, "β_in_HSE06_degrees": 99.6, "volume_per_atom_Å3": {"HSE06": 11.56, "DD-r²SCAN": 11.42, "r²SCAN": 11.53}, "bulk_modulus_GPa": {"HSE06": 209, "DD-r²SCAN": 202, "r²SCAN": 195}, "elastic_constants_in_HSE06_GPa": {"C11": 358, "C12": 180, "C13": 107, "C15": 45, "C22": 421, "C23": 174, "C25": -9, "C33": 305, "C35": 2, "C44": 97, "C46": -11, "C55": 101, "C66": 141}, "band_gap_eV": {"HSE06": 5.72, "DD-r²SCAN": 6.59, "r²SCAN": 4.59}, "gap_under_pressure_meV_per_GPa": {"HSE06": 0.4, "DD-r²SCAN": 7.8, "r²SCAN": 5.4}, "dipole_to_add_per_unit_charge_for_the_conduction_band_in_HSE06_eV": [0.9, 1.7, -2.1, 0.0, -2.7, 0.0]}, "states": [{"charge": 3, "net_spin_μB": 0, "structure_in_HSE06": {"point_group_within_0.1_Å": "1", "in_words": "One In lies between the sites, with 3 O at 2.02 to 2.07 Å, 2 O at 2.23 to 2.32 Å and 1 S at 2.59 Å. One S lies between the sites, with 2 O at 1.58 to 1.60 Å. A site of Hf, which in the perfect crystal has 7 neighbours at a mean 2.15 Å, is empty, with 6 O at 2.16 to 2.37 Å from its middle. A site of O, which in the perfect crystal has 4 neighbours at a mean 2.20 Å, is empty, with 3 Hf at 2.29 to 2.43 Å from its middle. The host's other largest moves are O by 0.38 Å.", "nearest_atoms_Å": ["In 1.01 0.21 -1.43", "S -0.31 0.37 0.80", "O 0.77 1.04 1.73", "O -1.38 1.56 0.80", "O 2.00 -0.71 0.12", "O -0.55 -1.09 -1.81", "O 1.36 2.15 -0.99", "O -1.26 -3.22 0.71", "O 2.24 -1.31 -2.50", "O 1.74 1.06 -3.47", "Hf -0.19 -2.59 2.47", "O -0.95 1.58 -2.04", "Hf -2.64 0.05 2.07", "Hf -2.13 -2.16 -0.88"]}, "Bader_charges_and_volumes_in_HSE06": "In +1.95 e and 10.9 Å³; S +1.26 e and 13.7 Å³; the perfect host's Hf +2.77 e and 9.8 Å³; the perfect host's O -1.39 e and 12.5 Å³", "elastic_dipole_eV": {"HSE06": [11.9, 26.0, 25.6, -4.8, 3.6, -0.8], "DD-r²SCAN": [10.0, 26.6, 21.4, -4.8, 4.3, -0.9], "r²SCAN": [10.7, 26.3, 21.7, -4.8, 4.0, -0.9]}, "relaxation_volume_Å3": {"HSE06": 15.0, "DD-r²SCAN": 12.5, "r²SCAN": 13.6}, "relaxation_volume_with_the_Fermi_level_at_the_conduction_band_Å3": {"HSE06": 15.2, "DD-r²SCAN": 16.3, "r²SCAN": 16.2}, "slopes_of_the_formation_energy": {"meV_per_%_of_biaxial_strain": {"(0 0 1)": {"HSE06": -131, "DD-r²SCAN": -149, "r²SCAN": -151}}, "meV_per_%_of_strain_under_uniaxial_stress": {"[1 0 0]": {"HSE06": 31, "DD-r²SCAN": 44, "r²SCAN": 36}}}}, {"charge": 1, "net_spin_μB": 0, "structure_in_HSE06": {"point_group_within_0.1_Å": "1", "in_words": "One In has 3 O at 2.04 to 2.13 Å, 2 O at 2.29 to 2.37 Å and 1 S at 2.41 Å, and lies 0.32 Å from a site of Hf, which in the perfect crystal has 7 neighbours at a mean 2.15 Å. One S lies between the sites, with 1 O at 1.68 Å and 1 In at 2.41 Å. A site of O, which in the perfect crystal has 3 neighbours at a mean 2.08 Å, is empty, with 2 Hf at 2.27 to 2.31 Å and 1 In at 2.29 Å from its middle.", "nearest_atoms_Å": ["In -0.79 1.29 0.00", "S 0.28 -0.78 0.61", "O 0.27 0.20 1.96", "O -1.42 2.60 -1.43", "O 1.12 2.10 0.40", "O -1.82 2.63 1.29", "Hf -0.30 -1.20 -2.64", "O -1.73 -0.04 -1.61", "Hf 2.48 -1.65 -0.30", "O -2.32 -0.09 1.15"]}, "Bader_charges_and_volumes_in_HSE06": "In +1.95 e and 11.7 Å³; S -0.05 e and 16.9 Å³", "elastic_dipole_eV": {"HSE06": [15.5, 17.3, 10.2, -2.2, 5.0, -1.2], "DD-r²SCAN": [15.7, 17.7, 9.5, -2.5, 5.0, -1.3], "r²SCAN": [15.9, 17.5, 9.6, -2.4, 4.9, -0.9]}, "relaxation_volume_Å3": {"HSE06": 9.5, "DD-r²SCAN": 9.0, "r²SCAN": 9.6}, "relaxation_volume_with_the_Fermi_level_at_the_conduction_band_Å3": {"HSE06": 9.5, "DD-r²SCAN": 10.2, "r²SCAN": 10.4}, "slopes_of_the_formation_energy": {"meV_per_%_of_biaxial_strain": {"(0 0 1)": {"HSE06": -217, "DD-r²SCAN": -229, "r²SCAN": -227}}, "meV_per_%_of_strain_under_uniaxial_stress": {"[1 0 0]": {"HSE06": -52, "DD-r²SCAN": -54, "r²SCAN": -57}}}}, {"charge": -1, "net_spin_μB": 0, "structure_in_HSE06": {"point_group_within_0.1_Å": "1", "in_words": "One In has 3 O at 2.07 to 2.10 Å, 1 S at 2.32 Å and 2 O at 2.34 to 2.35 Å, and lies 0.35 Å from a site of Hf, which in the perfect crystal has 7 neighbours at a mean 2.15 Å. One S has 1 In at 2.32 Å, 2 Hf at 2.42 to 2.53 Å, 2 O at 2.71 to 2.74 Å and 1 Hf at 3.08 Å, and lies 0.68 Å from a site of O, which in the perfect crystal has 3 neighbours at a mean 2.08 Å. The host's other largest moves are O by 0.45 Å.", "nearest_atoms_Å": ["In -0.44 1.06 0.17", "S 0.45 -1.04 -0.19", "O 1.43 1.91 0.40", "O -1.59 2.42 1.28", "O -1.13 2.26 -1.42", "O 0.25 0.32 2.27", "O -2.10 -0.35 1.07", "Hf 2.69 -1.93 -0.38", "Hf 0.00 -1.45 -2.65", "O 1.47 -3.52 0.24", "O -1.66 -0.40 -1.81", "Hf -0.81 -1.36 2.60"]}, "Bader_charges_and_volumes_in_HSE06": "In +1.90 e and 11.5 Å³; S -1.09 e and 20.3 Å³", "elastic_dipole_eV": {"HSE06": [18.5, 20.2, 6.1, 4.0, 5.4, -3.8], "DD-r²SCAN": [19.0, 20.1, 6.3, 4.1, 5.5, -4.2], "r²SCAN": [18.7, 20.0, 6.4, 3.8, 5.4, -4.0]}, "relaxation_volume_Å3": {"HSE06": 9.1, "DD-r²SCAN": 8.7, "r²SCAN": 9.2}, "relaxation_volume_with_the_Fermi_level_at_the_conduction_band_Å3": {"HSE06": 9.1, "DD-r²SCAN": 7.5, "r²SCAN": 8.3}, "slopes_of_the_formation_energy": {"meV_per_%_of_biaxial_strain": {"(0 0 1)": {"HSE06": -313, "DD-r²SCAN": -315, "r²SCAN": -309}}, "meV_per_%_of_strain_under_uniaxial_stress": {"[1 0 0]": {"HSE06": -73, "DD-r²SCAN": -76, "r²SCAN": -75}}}}], "levels": [{"transition": "(+3/+1)", "notes": ["These charges' lowest forms are different centres, on unlike sites, along unlike axes or with their parts exchanged. So this level and its shifts hold only if the defect can move from one to the other."], "above_the_valence_band_eV": {"HSE06": 1.82, "DD-r²SCAN": 2.2, "r²SCAN": 0.98}, "growth_of_its_distance_from_the_valence_band_meV_per_GPa": {"HSE06": -17, "DD-r²SCAN": -11, "r²SCAN": -13}, "growth_of_its_distance_from_the_conduction_band_meV_per_GPa": {"HSE06": 18, "DD-r²SCAN": 19, "r²SCAN": 18}}, {"transition": "(+1/-1)", "above_the_valence_band_eV": {"HSE06": 2.2, "DD-r²SCAN": 2.57, "r²SCAN": 1.39}, "growth_of_its_distance_from_the_valence_band_meV_per_GPa": {"HSE06": -1, "DD-r²SCAN": -1, "r²SCAN": -1}, "growth_of_its_distance_from_the_conduction_band_meV_per_GPa": {"HSE06": 1, "DD-r²SCAN": 9, "r²SCAN": 7}}], "agreement_of_the_methods": "Each of the defect's volumes and slopes has 3 methods. Of the 15 that aren't close to zero, they agree on every sign, and their range is a median 9% of the largest size. They agree on the order of the charges' volumes.", "series_in_HSE06": {"hydrostatic_pressure": {"volume_change_%": [-1.5, 0.0, 1.5], "pressure_GPa": [3.05, 0.0, -3.16], "band_gap_eV": [5.732, 5.718, 5.723], "charge_+3": {"change_in_formation_energy_meV": [255, 0, -327], "the_same_at_the_conduction_band_meV": [296, 0, -313], "mean_distance_from_In_to_its_4_nearest_O_Å": [2.098, 2.095, 2.093], "mean_distance_from_S_to_its_2_nearest_O_Å": [1.589, 1.589, 1.589]}, "charge_+1": {"change_in_formation_energy_meV": [179, 0, -192], "the_same_at_the_conduction_band_meV": [193, 0, -187], "mean_distance_from_In_to_its_3_nearest_O_Å": [2.082, 2.09, 2.098], "mean_distance_from_S_to_its_1_nearest_O_Å": [1.68, 1.677, 1.676]}, "charge_-1": {"change_in_formation_energy_meV": [173, 0, -185], "mean_distance_from_In_to_its_3_nearest_O_Å": [2.082, 2.09, 2.099], "mean_distance_from_S_to_its_1_nearest_In_Å": [2.316, 2.32, 2.325]}, "(+3/+1)_between_different_centres_above_the_valence_band_eV": [1.786, 1.824, 1.892], "(+1/-1)_above_the_valence_band_eV": [2.196, 2.199, 2.203]}, "biaxial_strain_on_(0 0 1)": {"strain_%": [-2.0, -1.0, 0.0, 1.0, 2.0], "stress_GPa": [-8.91, -4.41, 0.0, 4.24, 8.28], "volume_change_per_unit_strain": 1.08, "band_gap_eV": [5.882, 5.782, 5.718, 5.67, 5.63], "rise_of_the_valence_top_beyond_its_mean_slope_meV": [-37, -8, 0, -7, -28], "charge_+3": {"change_in_formation_energy_meV": [120, 100, 0, -167, -398], "the_same_at_the_conduction_band_meV": [611, 291, 0, -312, -663], "mean_distance_from_In_to_its_4_nearest_O_Å": [2.065, 2.08, 2.095, 2.111, 2.13], "mean_distance_from_S_to_its_2_nearest_O_Å": [1.588, 1.589, 1.589, 1.59, 1.59]}, "charge_+1": {"change_in_formation_energy_meV": [418, 214, 0, -221, -450], "the_same_at_the_conduction_band_meV": [582, 278, 0, -269, -538], "mean_distance_from_In_to_its_3_nearest_O_Å": [2.07, 2.08, 2.09, 2.101, 2.111], "mean_distance_from_S_to_its_1_nearest_O_Å": [1.669, 1.673, 1.677, 1.681, 1.684]}, "charge_-1": {"change_in_formation_energy_meV": [679, 324, 0, -304, -591], "mean_distance_from_In_to_its_3_nearest_O_Å": [2.067, 2.078, 2.09, 2.103, 2.116], "mean_distance_from_S_to_its_1_nearest_In_Å": [2.283, 2.301, 2.32, 2.339, 2.36]}, "(+3/+1)_between_different_centres_above_the_valence_band_eV": [1.973, 1.881, 1.824, 1.797, 1.798], "(+1/-1)_above_the_valence_band_eV": [2.33, 2.254, 2.199, 2.158, 2.128]}, "uniaxial_stress_along_[1 0 0]": {"strain_%": [-1.0, 0.0, 1.0], "stress_GPa": [-2.48, 0.0, 2.59], "volume_change_per_unit_strain": 0.49, "band_gap_eV": [5.737, 5.718, 5.7], "charge_+3": {"change_in_formation_energy_meV": [-40, 0, 21], "the_same_at_the_conduction_band_meV": [16, 0, -34], "mean_distance_from_In_to_its_4_nearest_O_Å": [2.099, 2.095, 2.092], "mean_distance_from_S_to_its_2_nearest_O_Å": [1.589, 1.589, 1.589]}, "charge_+1": {"change_in_formation_energy_meV": [51, 0, -54], "the_same_at_the_conduction_band_meV": [70, 0, -72], "mean_distance_from_In_to_its_3_nearest_O_Å": [2.088, 2.09, 2.093], "mean_distance_from_S_to_its_1_nearest_O_Å": [1.678, 1.677, 1.677]}, "charge_-1": {"change_in_formation_energy_meV": [69, 0, -77], "mean_distance_from_In_to_its_3_nearest_O_Å": [2.087, 2.09, 2.094], "mean_distance_from_S_to_its_1_nearest_In_Å": [2.319, 2.32, 2.321]}, "(+3/+1)_between_different_centres_above_the_valence_band_eV": [1.87, 1.824, 1.787], "(+1/-1)_above_the_valence_band_eV": [2.208, 2.199, 2.188]}}, "run_times": ["HSE06 relaxation and search for lower states of the perfect supercell, in the DFT code (144 atoms): 42 s on one H200.", "HSE06 relaxation and search for lower states, in the DFT code, 3 runs (144 atoms): 44 to 47 s each on one H100.", "HSE06 relaxations and searches for lower states under strain of the perfect supercell, in the DFT code, 2 runs (144 atoms): 76 to 92 s each on one H200.", "HSE06 relaxations and searches for lower states under strain of the perfect supercell, in the DFT code (144 atoms): 138 s on one H100.", "HSE06 relaxations and searches for lower states under strain, in the DFT code, 3 runs (144 atoms): 287 to 340 s each on one H100.", "DD-r²SCAN relaxation and search for lower states of the perfect supercell, in the DFT code (144 atoms): 56 s on one H200.", "DD-r²SCAN relaxation and search for lower states, in the DFT code, 3 runs (144 atoms): 59 to 80 s each on one H100.", "r²SCAN relaxation and search for lower states of the perfect supercell, in the DFT code (144 atoms): 178 s on 16 vCPUs (AMD EPYC).", "r²SCAN relaxation and search for lower states, in the DFT code, 3 runs (144 atoms): 235 to 294 s each on 16 vCPUs (Intel Xeon 6975P-C)."]}